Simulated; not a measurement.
{"material": "F-43m BeS(110) on Pm-3m SrTiO₃(110)", "family": "junctions of semiconductors and insulators", "design": {"substrate": "SrTiO3", "film": "BeS", "fit": 1}, "method": "One abrupt interface between two stoichiometric slabs in vacuum, at 0 K, with the film strained to the substrate. Each crystal was relaxed beforehand in r²SCAN+rVV10 in VASP. The learned potential PET-MAD ranked its faces and endings, and with D3 chose the arrangement, and but for a ferromagnet set the film's thinning and inner displacements and each slab's far face, which DFT holds as they are. r²SCAN+rVV10 in our DFT code (PAW, 480 eV, dipole correction) relaxed up to 6 Å on each side of the interface, and the same atoms of each slab alone, for up to three pairs of endings. The values are those of the pair with the highest work of separation less what its two cuts cost in the potential. Band edges are those of the unstrained bulk crystals in HSE06, plus any spin–orbit shift from r²SCAN in VASP, lined up by the atoms' potentials in each slab's middle, and followed to the interface along any field there.", "check_against_measurements": {"summary": "The valence offsets were compared with published measurements on 103 pairs, whatever face was measured, and the conduction offsets on 40, many of them derived from measured gaps. They were 0.91 and 0.93 eV off (root mean square). Half of the valence offsets were within 0.38 eV, but 19 missed by over 1 eV, and the worst by 3.9 eV. Sorted afterwards, those with a face that is said to be made neutral by a partly filled plane, or with a warning of a field, did no better than predicting no change, and those with a gap of over 6 eV were about 1.2 eV off. The work and the dipole are unchecked. About a fifth of the library was added after this comparison: most of its magnets, ordered alloys and semimetals, every crystal of over 24 atoms, and those with Pr, Nd or a noble gas.", "properties": {"valence offset": {"bar": "missed, with a mean error in a change of 0.92 eV, against a bar of 0.35 and 1.76 for predicting no change", "least_change_taken_as_resolved": "0.95 eV"}, "conduction offset": {"bar": "missed, with a mean error in a change of 0.70 eV, against a bar of 0.35 and 1.42 for predicting no change", "least_change_taken_as_resolved": "0.95 eV"}}}, "known_limit": "An outer plane is only partly filled on SrTiO₃(110) (which keeps O of a plane of O₂). Such a face's bare levels may be far from a real surface's, and so may the line-up where the crystals hardly bond. The comparison with measurements didn't count these among its partly filled polar planes. Our DFT code often warns that a k-mesh, which is shifted off Γ, lacks the crystal's symmetry. For 107 bulk crystals with that warning, the HSE06 gaps were within 0.1 eV of VASP's. Its effect on the slabs is untested.", "warnings": ["Nothing tests whether the two crystals would react, or whether this interface could be grown. Other faces, endings or oxygen contents can give very different values."], "caution": "Some of these results are doubtful; see the notes after them.", "substrate": {"formula": "SrTiO3", "space_group": "Pm-3m", "lattice_lengths_A": [3.902, 3.902, 3.902], "face": "(110)", "cells_in_the_ending": 1, "outer_planes_before_relaxing": "O, SrTiO at 1.4 Å, O₂ at 2.8 Å", "hse06_gap_eV": 3.34, "spin_orbit_coupling_included": true, "bare_ionisation_energy_eV": 7.16, "bare_electron_affinity_eV": 3.83}, "film": {"formula": "BeS", "space_group": "F-43m", "lattice_lengths_A": [4.865, 4.865, 4.865], "face": "(110)", "cells_in_the_ending": 1, "outer_planes_before_relaxing": "BeS, BeS at 1.7 Å", "hse06_gap_eV": 4.08, "spin_orbit_coupling_included": false, "bare_ionisation_energy_eV": 7.09, "bare_electron_affinity_eV": 3.01}, "fit": "4 cells of BeS(110) on 3 of SrTiO₃(110), with [1-10] along [1-11], in 64.6 Å² and 193 atoms; the film is strained by −1.8% and −1.8% in the plane and +1.1% along its normal", "values": {"valence_offset_eV": 1.32, "conduction_offset_eV": 2.06, "work_of_separation_J_per_m2": 1.11, "shortest_distance_across_A": 1.53, "interface_dipole_eV": 1.24, "alignment": "staggered (type II), with the lower conduction edge in SrTiO₃ and the higher valence edge in BeS"}, "standard_errors": {}, "definitions": {"valence_offset_eV": "The film's valence edge less the substrate's.", "conduction_offset_eV": "The film's conduction edge less the substrate's.", "work_of_separation_J_per_m2": "The energy to part the interface into two relaxed slabs, with the film still strained.", "shortest_distance_across_A": "The shortest distance between an atom of the substrate and one of the film.", "interface_dipole_eV": "How far joining raises the film's levels against the substrate's, from where a common vacuum level puts them."}, "search": ["the learned potential PET-MAD, with D3's dispersion, relaxed 32 placings, and has a work of separation of 1.19 J/m² for this one", "SrTiO₃ ends, before relaxing and in one cell of its face, in O, SrTiO at 1.4 Å, O₂ at 2.8 Å", "BeS ends, before relaxing and in one cell of its face, in BeS, BeS at 1.7 Å"], "other_endings": [], "bonding": "shortest distance across 1.53 Å (Be–O, the film's atom first); contacts within 1.17 times their covalent radii and 0.7 Å of both atoms' shortest: Be–O 3.1 per nm² at 1.53–1.55 Å, S–Ti 1.5 per nm² at 2.85 Å, S–Sr 6.2 per nm² at 2.97–3.28 Å, Be–Sr 1.5 per nm² at 3.28 Å", "structure": {"cell_A": [[3.902, 5.518, 0.0], [-7.804, 5.518, 0.0], [0.0, 0.0, 51.2]], "symbols": "O Sr Ti O O O Sr Ti O O O Sr Ti O O O Sr Ti O O O Sr Ti O O O Sr Ti O O O Sr Ti O O O Sr Ti O O O Sr Ti O O O Sr Ti O O O Sr Ti O O O Sr Ti O O O Sr Ti O O O Sr Ti O O O Sr Ti O O O Sr Ti O O O Sr Ti O O O Sr Ti O O O Sr Ti O O O Sr Ti O O O Sr Ti O O Be S Be S Be S Be S Be S Be S Be S Be S Be S Be S Be S Be S Be S Be S Be S Be S Be S Be S Be S Be S Be S Be S Be S Be S Be S Be S Be S Be S Be S Be S Be S Be S Be S Be S Be S Be S Be S Be S Be S Be S Be S Be S Be S Be S", "substrate_atoms": 105, "positions_from_the_learned_potential_A": [[-5.85, 4.44, 6.74], [-3.9, 5.59, 7.82], [-1.95, 8.55, 7.77], [-3.9, 8.12, 7.64], [-1.95, 6.72, 9.06], [-1.95, 9.48, 9.32], [-3.9, 8.31, 10.59], [-1.95, 5.58, 10.55], [-3.9, 5.5, 10.55], [-5.85, 4.14, 11.94], [-1.95, 6.9, 11.94], [-3.9, 5.52, 13.32], [-1.95, 8.28, 13.32], [-3.9, 8.28, 13.32], [-1.95, 6.9, 14.7], [-5.85, 4.14, 14.7], [-3.9, 8.28, 16.08], [-1.95, 5.52, 16.08], [-3.9, 5.52, 16.08], [-5.85, 4.14, 17.46], [-1.95, 6.9, 17.46], [-3.9, 5.52, 18.84], [-1.95, 8.28, 18.84], [-3.9, 8.28, 18.84], [-1.91, 6.95, 20.27], [-5.86, 4.17, 20.15], [-3.91, 8.29, 21.56], [-2.0, 5.6, 21.63], [-3.9, 5.59, 21.5], [-1.79, 9.54, 22.81], [-1.91, 6.72, 23.1], [-4.01, 5.58, 24.55], [-2.03, 8.48, 24.39], [-3.89, 8.25, 24.11], [-6.13, 4.34, 25.36], [1.95, 4.44, 6.74], [0.0, 0.07, 7.82], [1.95, 3.03, 7.77], [0.0, 2.6, 7.64], [-5.85, 6.72, 9.06], [1.95, 3.96, 9.32], [0.0, 2.79, 10.59], [-5.85, 5.58, 10.55], [-3.9, 11.02, 10.55], [1.95, 4.14, 11.94], [-5.85, 6.9, 11.94], [0.0, 0.0, 13.32], [1.95, 2.76, 13.32], [0.0, 2.76, 13.32], [-5.85, 6.9, 14.7], [1.95, 4.14, 14.7], [0.0, 2.76, 16.08], [-5.85, 5.52, 16.08], [0.0, 0.0, 16.08], [1.95, 4.14, 17.46], [-5.85, 6.9, 17.46], [0.0, 0.0, 18.84], [1.95, 2.76, 18.84], [0.0, 2.76, 18.84], [-5.88, 6.89, 20.2], [1.96, 4.11, 20.27], [-0.05, 2.78, 21.53], [-5.85, 5.47, 21.52], [-3.88, 10.99, 21.62], [1.97, 4.24, 23.11], [-5.87, 6.84, 22.94], [-0.02, 0.09, 24.29], [-5.87, 8.16, 24.2], [0.01, 2.78, 24.17], [-5.7, 7.09, 25.65], [-1.95, 4.44, 6.74], [0.0, 5.59, 7.82], [-1.95, 3.03, 7.77], [0.0, 8.12, 7.64], [1.95, 6.72, 9.06], [-1.95, 3.96, 9.32], [-3.9, 2.79, 10.59], [1.95, 5.58, 10.55], [0.0, 5.5, 10.55], [-1.95, 4.14, 11.94], [-1.95, 1.38, 11.94], [0.0, 5.52, 13.32], [-1.95, 2.76, 13.32], [-3.9, 2.76, 13.32], [-1.95, 1.38, 14.7], [-1.95, 4.14, 14.7], [-3.9, 2.76, 16.08], [1.95, 5.52, 16.08], [0.0, 5.52, 16.08], [-1.95, 4.14, 17.46], [-1.95, 1.38, 17.46], [0.0, 5.52, 18.84], [-1.95, 2.76, 18.84], [-3.9, 2.76, 18.84], [-1.94, 1.38, 20.26], [-1.95, 4.14, 20.19], [0.02, 8.26, 21.58], [1.93, 5.53, 21.65], [0.0, 5.47, 21.62], [-2.09, 4.05, 22.89], [1.93, 6.85, 23.09], [-0.01, 5.55, 24.31], [-1.98, 2.96, 24.31], [0.06, 8.15, 24.55], [-1.78, 4.31, 25.57], [-0.53, 7.89, 43.96], [-0.32, 1.54, 44.46], [-1.22, 2.17, 42.68], [0.72, 7.01, 42.61], [-0.25, 7.7, 40.87], [-0.27, 1.5, 40.91], [-1.23, 2.17, 39.16], [0.71, 7.01, 39.16], [-0.25, 7.69, 37.42], [-0.26, 1.49, 37.42], [-1.23, 2.17, 35.69], [0.71, 7.01, 35.69], [-0.25, 7.69, 33.95], [-0.26, 1.49, 33.95], [-1.23, 2.17, 32.21], [0.71, 7.01, 32.21], [-0.28, 7.69, 30.51], [-0.26, 1.49, 30.49], [-1.26, 2.18, 28.77], [0.7, 6.98, 28.79], [-0.47, 7.92, 27.42], [-0.46, 1.52, 26.99], [3.38, 5.13, 43.96], [-4.22, 4.3, 44.46], [-5.12, 4.93, 42.68], [-3.19, 9.77, 42.61], [-4.16, 10.45, 40.87], [-4.17, 4.26, 40.91], [-5.13, 4.93, 39.16], [-3.19, 9.77, 39.16], [-4.15, 10.45, 37.42], [-4.17, 4.25, 37.42], [-5.13, 4.93, 35.69], [-3.19, 9.77, 35.69], [-4.15, 10.45, 33.95], [-4.17, 4.25, 33.95], [-5.13, 4.93, 32.21], [-3.19, 9.77, 32.21], [-4.15, 10.44, 30.51], [-4.16, 4.25, 30.53], [-5.12, 5.0, 28.83], [-3.18, 9.75, 28.78], [3.37, 5.1, 27.47], [-4.1, 4.33, 27.25], [-2.48, 5.13, 43.96], [1.63, 4.3, 44.46], [0.73, 4.93, 42.68], [-1.23, 4.25, 42.61], [-2.21, 4.94, 40.87], [1.68, 4.26, 40.91], [0.72, 4.93, 39.16], [-1.24, 4.25, 39.16], [-2.2, 4.93, 37.42], [1.69, 4.25, 37.42], [0.72, 4.93, 35.69], [-1.24, 4.25, 35.69], [-2.2, 4.93, 33.95], [1.69, 4.25, 33.95], [0.72, 4.93, 32.21], [-1.24, 4.25, 32.21], [-2.19, 4.93, 30.47], [1.7, 4.26, 30.47], [0.74, 4.9, 28.7], [-1.19, 4.24, 28.76], [-2.14, 4.83, 26.98], [1.65, 4.28, 26.82], [1.42, 2.37, 43.96], [-2.27, 7.06, 44.46], [-3.17, 7.69, 42.68], [-5.14, 7.01, 42.61], [-6.11, 7.7, 40.87], [-2.22, 7.02, 40.91], [-3.18, 7.69, 39.16], [-5.14, 7.01, 39.16], [-6.1, 7.69, 37.42], [-2.21, 7.01, 37.42], [-3.18, 7.69, 35.69], [-5.14, 7.01, 35.69], [-6.1, 7.69, 33.95], [-2.21, 7.01, 33.95], [-3.18, 7.69, 32.21], [-5.14, 7.01, 32.21], [-6.1, 7.71, 30.48], [-2.24, 7.01, 30.44], [-3.2, 7.67, 28.65], [-5.18, 7.06, 28.73], [-6.24, 7.62, 26.98], [-2.18, 7.02, 26.84]], "relaxed_positions_A": [[-5.85, 4.44, 6.74], [-3.9, 5.59, 7.82], [-1.95, 8.55, 7.77], [-3.9, 8.12, 7.64], [-1.95, 6.72, 9.06], [-1.95, 9.48, 9.32], [-3.9, 8.31, 10.59], [-1.95, 5.58, 10.55], [-3.9, 5.5, 10.55], [-5.85, 4.14, 11.94], [-1.95, 6.9, 11.94], [-3.9, 5.52, 13.32], [-1.95, 8.28, 13.32], [-3.9, 8.28, 13.32], [-1.95, 6.9, 14.7], [-5.85, 4.14, 14.7], [-3.9, 8.28, 16.08], [-1.95, 5.52, 16.08], [-3.9, 5.52, 16.08], [-5.85, 4.14, 17.46], [-1.95, 6.9, 17.46], [-3.9, 5.52, 18.84], [-1.95, 8.28, 18.84], [-3.9, 8.28, 18.84], [-1.92, 6.95, 20.27], [-5.87, 4.18, 20.14], [-3.9, 8.28, 21.56], [-1.99, 5.59, 21.62], [-3.9, 5.57, 21.5], [-1.8, 9.53, 22.8], [-1.93, 6.71, 23.11], [-4.0, 5.57, 24.54], [-2.03, 8.47, 24.39], [-3.9, 8.26, 24.11], [-6.13, 4.34, 25.35], [1.95, 4.44, 6.74], [0.0, 0.07, 7.82], [1.95, 3.03, 7.77], [0.0, 2.6, 7.64], [-5.85, 6.72, 9.06], [1.95, 3.96, 9.32], [0.0, 2.79, 10.59], [-5.85, 5.58, 10.55], [-3.9, 11.02, 10.55], [1.95, 4.14, 11.94], [-5.85, 6.9, 11.94], [0.0, 0.0, 13.32], [1.95, 2.76, 13.32], [0.0, 2.76, 13.32], [-5.85, 6.9, 14.7], [1.95, 4.14, 14.7], [0.0, 2.76, 16.08], [-5.85, 5.52, 16.08], [0.0, 0.0, 16.08], [1.95, 4.14, 17.46], [-5.85, 6.9, 17.46], [0.0, 0.0, 18.84], [1.95, 2.76, 18.84], [0.0, 2.76, 18.84], [-5.88, 6.9, 20.2], [1.96, 4.12, 20.26], [-0.04, 2.77, 21.54], [-5.84, 5.47, 21.52], [-3.88, 11.0, 21.61], [1.97, 4.24, 23.09], [-5.87, 6.85, 22.93], [-0.01, 0.08, 24.26], [-5.86, 8.16, 24.21], [0.01, 2.78, 24.17], [-5.7, 7.07, 25.64], [-1.95, 4.44, 6.74], [0.0, 5.59, 7.82], [-1.95, 3.03, 7.77], [0.0, 8.12, 7.64], [1.95, 6.72, 9.06], [-1.95, 3.96, 9.32], [-3.9, 2.79, 10.59], [1.95, 5.58, 10.55], [0.0, 5.5, 10.55], [-1.95, 4.14, 11.94], [-1.95, 1.38, 11.94], [0.0, 5.52, 13.32], [-1.95, 2.76, 13.32], [-3.9, 2.76, 13.32], [-1.95, 1.38, 14.7], [-1.95, 4.14, 14.7], [-3.9, 2.76, 16.08], [1.95, 5.52, 16.08], [0.0, 5.52, 16.08], [-1.95, 4.14, 17.46], [-1.95, 1.38, 17.46], [0.0, 5.52, 18.84], [-1.95, 2.76, 18.84], [-3.9, 2.76, 18.84], [-1.95, 1.39, 20.27], [-1.94, 4.15, 20.18], [0.02, 8.26, 21.58], [1.93, 5.52, 21.64], [-0.0, 5.48, 21.61], [-2.08, 4.04, 22.88], [1.94, 6.85, 23.1], [-0.0, 5.55, 24.31], [-1.97, 2.95, 24.31], [0.05, 8.14, 24.55], [-1.78, 4.31, 25.56], [-0.53, 7.89, 43.98], [-0.32, 1.54, 44.49], [-1.22, 2.18, 42.7], [0.71, 7.01, 42.64], [-0.26, 7.7, 40.9], [-0.27, 1.5, 40.93], [-1.23, 2.18, 39.19], [0.71, 7.01, 39.19], [-0.25, 7.69, 37.45], [-0.27, 1.5, 37.45], [-1.23, 2.18, 35.71], [0.71, 7.01, 35.71], [-0.25, 7.69, 33.97], [-0.27, 1.5, 33.97], [-1.23, 2.18, 32.24], [0.71, 7.01, 32.24], [-0.28, 7.7, 30.53], [-0.26, 1.49, 30.51], [-1.25, 2.18, 28.78], [0.7, 6.99, 28.8], [-0.45, 7.91, 27.4], [-0.46, 1.5, 26.99], [3.37, 5.13, 43.98], [-4.23, 4.3, 44.49], [-5.13, 4.93, 42.7], [-3.19, 9.77, 42.64], [-4.16, 10.46, 40.9], [-4.17, 4.26, 40.93], [-5.13, 4.93, 39.19], [-3.19, 9.77, 39.19], [-4.16, 10.45, 37.45], [-4.17, 4.25, 37.45], [-5.13, 4.93, 35.71], [-3.19, 9.77, 35.71], [-4.16, 10.45, 33.97], [-4.17, 4.25, 33.97], [-5.13, 4.93, 32.24], [-3.19, 9.77, 32.24], [-4.16, 10.45, 30.53], [-4.16, 4.26, 30.55], [-5.12, 5.0, 28.84], [-3.18, 9.76, 28.79], [3.38, 5.08, 27.46], [-4.11, 4.33, 27.25], [-2.48, 5.13, 43.98], [1.63, 4.3, 44.49], [0.73, 4.93, 42.7], [-1.24, 4.26, 42.64], [-2.21, 4.94, 40.9], [1.68, 4.26, 40.93], [0.72, 4.93, 39.19], [-1.24, 4.25, 39.19], [-2.2, 4.93, 37.45], [1.68, 4.25, 37.45], [0.72, 4.93, 35.71], [-1.24, 4.25, 35.71], [-2.2, 4.93, 33.97], [1.68, 4.25, 33.97], [0.72, 4.93, 32.24], [-1.24, 4.25, 32.24], [-2.19, 4.93, 30.49], [1.69, 4.26, 30.49], [0.73, 4.91, 28.72], [-1.19, 4.24, 28.77], [-2.14, 4.83, 26.98], [1.65, 4.27, 26.83], [1.42, 2.37, 43.98], [-2.27, 7.06, 44.49], [-3.18, 7.69, 42.7], [-5.14, 7.01, 42.64], [-6.11, 7.7, 40.9], [-2.22, 7.02, 40.93], [-3.18, 7.69, 39.19], [-5.14, 7.01, 39.19], [-6.11, 7.69, 37.45], [-2.22, 7.01, 37.45], [-3.18, 7.69, 35.71], [-5.14, 7.01, 35.71], [-6.11, 7.69, 33.97], [-2.22, 7.01, 33.97], [-3.18, 7.69, 32.24], [-5.14, 7.01, 32.24], [-6.1, 7.71, 30.5], [-2.24, 7.01, 30.46], [-3.2, 7.67, 28.66], [-5.18, 7.06, 28.75], [-6.23, 7.61, 26.97], [-2.17, 7.02, 26.84]], "largest_force_eV_per_A": 0.075}, "notes_on_the_results": {"warnings": ["The interface has rearranged, moving an atom of O in SrTiO₃ by 2.6 Å. The work includes that, and another search could end elsewhere."]}, "run_times": ["structure search with the learned potential PET-MAD and D3 (193 atoms): 347 s on 16 vCPUs (AMD EPYC).", "r²SCAN+rVV10 potentials and edges of a bulk crystal in our DFT code, 2 runs (2 to 5 atoms): 4 s each on 16 vCPUs (AMD EPYC).", "HSE06 band edges of a bulk crystal in our DFT code, 2 runs (2 to 5 atoms): 5 to 6 s each on 16 vCPUs (AMD EPYC, Intel Xeon).", "r²SCAN+rVV10 relaxation of a slab in our DFT code, 3 runs (88 to 193 atoms): 69 to 348 s each on 16 vCPUs (AMD EPYC, Intel Xeon).", "r²SCAN+rVV10 single point of a slab in our DFT code, 3 runs (88 to 193 atoms): 42 to 126 s each on 16 vCPUs (AMD EPYC)."]}